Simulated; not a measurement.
{"formula": "SrAu5Al", "space_group": "I-4m2", "property": "plasma frequency and Fermi velocity", "method": {"name": "r²SCAN", "program": "The DFT code and BoltzTraP2 26.3.1", "known_error": "In our tests on 28 metals, its plasma frequencies missed the measured ones by 13% in the median and were mostly too high, most of all in the magnets Fe and FeSn, at 1.7 and 2.6 times the measured."}, "notes": ["BoltzTraP2 interpolated the bands from 6736 irreducible k-points. The sums over the Fermi surface are at 300 K, without spin–orbit coupling. The plasma frequency is Drude's, unscreened. All electrons are taken to have one mean free path λ, which isn't calculated. Correlations that make electrons heavier are left out."], "values": {"plasma_frequency_eV": 4.46, "rms_fermi_velocity_1e5_m_per_s": 6.84, "resistivity_times_mean_free_path_1e-16_ohm_m2": 19.8, "lowest_plasma_frequency_eV": 4.43, "highest_plasma_frequency_eV": 4.53, "resistivity_times_mean_free_path_along_best_axis_1e-16_ohm_m2": 19.8, "resistivity_times_mean_free_path_along_worst_axis_1e-16_ohm_m2": 19.9}, "structure": {"cell": {"a": 7.176, "c": 5.327}, "sites": [["Sr", "2a", 0, 0, 0], ["Au", "2c", 0, 0.5, 0.25], ["Au", "8g", 0.3045, 0.3045, 0], ["Al", "2d", 0, 0.5, 0.75]], "relaxed_in": "r²SCAN", "starting_structure": "a guess, made by putting other elements into another crystal's structure, and relaxing or resizing it with learned potentials"}, "ground_state": {"method": "r²SCAN", "program": "dft", "energy_above_hull_meV_per_atom": 12, "magnetic_order": "none"}, "notes_on_the_results": {"notes": ["The plasma frequency is 4.43 eV in the ab plane and 4.53 along c, with a root mean square of 4.46. On their own k-mesh, these sums have 0.32 states per eV and atom at the Fermi level.", "The resistivity times λ is 19.8 × 10⁻¹⁶ Ω m² in the ab plane and 19.9 along c, with a harmonic mean of 19.8."]}, "run_times": {"this_property": ["r²SCAN single point with band energies, 2 runs (7 atoms, 320 k-points): 25 s (bands at 75 k-points) and 45 s (bands at 196 k-points) on 4 vCPUs (AMD EPYC).", "r²SCAN single point with band energies, 15 runs (7 atoms, 320 k-points): from 18 s (bands at 320 k-points) to 34 s (bands at 1,213 k-points) on 16 vCPUs (AMD EPYC), summing to 6.0 min.", "BoltzTraP2, band interpolation and Boltzmann transport, 5 runs (7 atoms, 5 bands): from 13 s (75 irreducible k-points) to 65 s (2,426 irreducible k-points) on 4 vCPUs (AMD EPYC), summing to 2.1 min.", "BoltzTraP2, band interpolation and Boltzmann transport (7 atoms, 5 bands, 6,736 irreducible k-points): 4.0 min on 32 vCPUs (AMD EPYC).", "Together these used 4.0 vCPU-hours."]}}